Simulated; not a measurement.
{"material": "Ibam SiSe₂(110) on R-3m CuAlO₂(01-12)", "family": "junctions of semiconductors and insulators", "design": {"substrate": "CuAlO2", "film": "SiSe2", "fit": 1}, "method": "One abrupt interface between two stoichiometric slabs in vacuum, at 0 K, with the film strained to the substrate. Indices are on the axes of each space group's standard setting. Each crystal was relaxed beforehand in r²SCAN+rVV10 in VASP. The learned potential PET-MAD ranked its faces and endings, and with D3 chose the arrangement, and but for magnetic metals and some other magnets set the film's thinning and inner displacements and each slab's far face, which DFT holds as they are. r²SCAN+rVV10 in our DFT code (PAW, 480 eV, dipole correction) relaxed up to 6 Å on each side of the interface, and the same atoms of each slab alone, for up to three pairs of endings. The values are those of the pair with the highest work of separation less the cost of its two cuts, which is the potential's less what the bare slabs gain in DFT. Band edges are those of the unstrained bulk crystals in HSE06, plus any spin–orbit shift from r²SCAN in VASP, lined up by the atoms' potentials in each slab's middle, and followed to the interface along any field there.", "check_against_measurements": {"summary": "The valence offsets were compared with published measurements on 103 pairs, whatever face was measured, and the conduction offsets on 40, many of them derived from measured gaps. They were 0.91 and 0.93 eV off (root mean square). Half of the valence offsets were within 0.38 eV, but 19 missed by over 1 eV, and the worst by 3.9 eV. Sorted afterwards, those with a face that is said to be made neutral by a partly filled plane, or with a warning of a field, did no better than predicting no change, and those with a gap of over 6 eV were about 1.2 eV off. The work and the dipole are unchecked. About a fifth of the library was added after this comparison: most of its magnets, ordered alloys and semimetals, every crystal of over 24 atoms, and those with Pr, Nd or a noble gas.", "properties": {"valence offset": {"bar": "missed, with a mean error in a change of 0.92 eV, against a bar of 0.35 and 1.76 for predicting no change", "least_change_taken_as_resolved": "0.95 eV"}, "conduction offset": {"bar": "missed, with a mean error in a change of 0.70 eV, against a bar of 0.35 and 1.42 for predicting no change", "least_change_taken_as_resolved": "0.95 eV"}}}, "known_limit": "Our DFT code often warns that a k-mesh, which is shifted off Γ, lacks the crystal's symmetry. For 107 bulk crystals with that warning, the HSE06 gaps were within 0.1 eV of VASP's. Its effect on the slabs is untested.", "warnings": ["Nothing tests how far the two crystals would react in time, or whether this interface could be grown. Other faces, endings or oxygen contents can give very different values."], "substrate": {"formula": "CuAlO2", "space_group": "R-3m", "lattice_lengths_A": [2.834, 2.834, 16.945], "face": "(01-12)", "cells_in_the_ending": 1, "outer_planes_before_relaxing": "O, CuAl at 0.5 Å, O at 1.0 Å, O at 2.4 Å", "on_the_relaxed_bare_face": "each element's outermost atom lies at a depth of 0.0 Å for O, 0.5 Å for Cu and 0.6 Å for Al", "hse06_gap_eV": 3.5, "r2scan_rvv10_gap_without_spin_orbit_coupling_eV": 2.24, "spin_orbit_coupling_included": true, "bare_ionisation_energy_eV": 5.93, "bare_electron_affinity_eV": 2.43}, "film": {"formula": "SiSe2", "space_group": "Ibam", "lattice_lengths_A": [6.008, 9.642, 5.851], "face": "(110)", "cells_in_the_ending": 1, "outer_planes_before_relaxing": "Se, Se at 1.3 Å, Si₂ at 1.7 Å, Se at 2.2 Å", "on_the_relaxed_bare_face": "each element's outermost atom lies at a depth of 0.0 Å for Se and 1.7 Å for Si", "note": "The lattice lengths are the unstrained crystal's, and the bare levels the strained film's.", "hse06_gap_eV": 2.66, "r2scan_rvv10_gap_without_spin_orbit_coupling_eV": 2.04, "spin_orbit_coupling_included": true, "bare_ionisation_energy_eV": 6.19, "bare_electron_affinity_eV": 3.53}, "fit": "2 cells of SiSe₂(110) on 4 of CuAlO₂(01-12), with [001] along [01-1-1], in 66.7 Å² and 176 atoms; the film is strained by +0.5% and −0.2% in the plane and +0.3% along its normal", "values": {"valence_offset_eV": -0.68, "conduction_offset_eV": -1.52, "work_of_separation_J_per_m2": 0.27, "shortest_distance_across_A": 2.89, "interface_dipole_eV": -0.42, "alignment": "staggered (type II), with the lower conduction edge in SiSe₂ and the higher valence edge in CuAlO₂"}, "standard_errors": {}, "definitions": {"valence_offset_eV": "The film's valence edge less the substrate's.", "conduction_offset_eV": "The film's conduction edge less the substrate's.", "work_of_separation_J_per_m2": "The energy to part the interface into two relaxed slabs, with the film still strained.", "shortest_distance_across_A": "The shortest distance between an atom of the substrate and one of the film.", "interface_dipole_eV": "How far joining raises the film's levels against the substrate's, from where a common vacuum level puts them."}, "search": ["the learned potential PET-MAD, with D3's dispersion, relaxed 32 placings, and has a work of separation of 0.30 J/m² for this one", "CuAlO₂ ends, before relaxing and in one cell of its face, in O, CuAl at 0.5 Å, O at 1.0 Å, O at 2.4 Å", "SiSe₂ ends, before relaxing and in one cell of its face, in Se, Se at 1.3 Å, Si₂ at 1.7 Å, Se at 2.2 Å"], "other_endings": [], "bonding": "shortest distance across 2.89 Å (Se–Al, the film's atom first); contacts within 1.17 times their covalent radii and 0.7 Å of both atoms' shortest: none", "structure": {"cell_A": [[0.0, 5.881, 0.0], [-11.337, 0.0, 0.0], [0.0, 0.0, 51.84]], "symbols": "O Cu Al O O Cu Al O O Cu Al O O Cu Al O O Cu Al O O Cu Al O O Cu Al O O Cu Al O O Cu Al O O Cu Al O O Cu Al O O Cu Al O O Cu Al O O Cu Al O O Cu Al O O Cu Al O O Cu Al O O Cu Al O O Cu Al O O Cu Al O O Cu Al O O Cu Al O O Cu Al O O Cu Al O O Cu Al O O Cu Al O O Cu Al O O Cu Al O O Cu Al O O Cu Al O O Cu Al O O Cu Al O Se Se Si Si Se Se Se Se Si Si Se Se Se Se Si Si Se Se Se Se Si Si Se Se Se Se Si Si Se Se Se Se Si Si Se Se Se Se Si Si Se Se Se Se Si Si Se Se", "substrate_atoms": 128, "positions_from_the_learned_potential_A": [[-7.09, 2.82, 6.78], [-7.09, 1.03, 7.27], [-8.5, 3.79, 7.35], [-7.09, 5.09, 7.69], [-8.5, 3.54, 9.18], [-8.5, 1.75, 9.65], [-7.09, 4.71, 9.62], [-8.5, 5.85, 10.13], [-7.09, 4.25, 11.48], [-7.09, 2.47, 11.99], [-8.5, 5.41, 11.99], [-7.09, 0.68, 12.51], [-8.5, 4.94, 13.83], [-8.5, 3.15, 14.35], [-7.09, 0.21, 14.35], [-8.5, 1.36, 14.86], [-7.09, 5.62, 16.19], [-7.09, 3.83, 16.7], [-8.5, 0.89, 16.7], [-7.09, 2.04, 17.22], [-8.5, 0.42, 18.54], [-8.5, 4.51, 19.06], [-7.09, 1.57, 19.06], [-8.5, 2.73, 19.57], [-7.08, 1.13, 20.92], [-7.08, 5.23, 21.42], [-8.5, 2.28, 21.43], [-7.09, 3.44, 21.88], [-8.51, 1.9, 23.34], [-8.52, 0.08, 23.78], [-7.09, 3.17, 23.74], [-8.52, 4.18, 24.23], [-4.25, 2.82, 6.78], [-4.25, 1.03, 7.27], [-5.67, 3.79, 7.35], [-4.25, 5.09, 7.69], [-5.67, 3.54, 9.18], [-5.67, 1.75, 9.65], [-4.25, 4.71, 9.62], [-5.67, 5.85, 10.13], [-4.25, 4.25, 11.48], [-4.25, 2.47, 11.99], [-5.67, 5.41, 11.99], [-4.25, 0.68, 12.51], [-5.67, 4.94, 13.83], [-5.67, 3.15, 14.35], [-4.25, 0.21, 14.35], [-5.67, 1.36, 14.86], [-4.25, 5.62, 16.19], [-4.25, 3.83, 16.7], [-5.67, 0.89, 16.7], [-4.25, 2.04, 17.22], [-5.67, 0.42, 18.54], [-5.67, 4.51, 19.06], [-4.25, 1.57, 19.06], [-5.67, 2.73, 19.57], [-4.25, 1.13, 20.92], [-4.25, 5.24, 21.41], [-5.67, 2.28, 21.43], [-4.25, 3.44, 21.86], [-5.66, 1.9, 23.35], [-5.65, 0.08, 23.77], [-4.25, 3.19, 23.7], [-5.66, 4.19, 24.25], [-1.42, 2.82, 6.78], [-1.42, 1.03, 7.27], [-2.83, 3.79, 7.35], [-1.42, 5.09, 7.69], [-2.84, 3.54, 9.18], [-2.83, 1.75, 9.65], [-1.42, 4.71, 9.62], [-2.83, 5.85, 10.13], [-1.42, 4.25, 11.48], [-1.42, 2.47, 11.99], [-2.83, 5.41, 11.99], [-1.42, 0.68, 12.51], [-2.83, 4.94, 13.83], [-2.83, 3.15, 14.35], [-1.42, 0.21, 14.35], [-2.83, 1.36, 14.86], [-1.42, 5.62, 16.19], [-1.42, 3.83, 16.7], [-2.83, 0.89, 16.7], [-1.42, 2.04, 17.22], [-2.83, 0.42, 18.54], [-2.83, 4.51, 19.06], [-1.42, 1.57, 19.06], [-2.83, 2.73, 19.57], [-1.42, 1.12, 20.91], [-1.42, 5.23, 21.41], [-2.84, 2.27, 21.42], [-1.41, 3.44, 21.86], [-2.83, 1.89, 23.34], [-2.84, 0.07, 23.82], [-1.42, 3.17, 23.69], [-2.83, 4.15, 24.25], [-9.92, 2.82, 6.78], [-9.92, 1.03, 7.27], [-0.0, 3.79, 7.35], [-9.92, 5.09, 7.69], [-0.0, 3.54, 9.18], [-11.34, 1.75, 9.65], [-9.92, 4.71, 9.62], [-0.0, 5.85, 10.13], [-9.92, 4.25, 11.48], [-9.92, 2.47, 11.99], [0.0, 5.41, 11.99], [-9.92, 0.68, 12.51], [-11.34, 4.94, 13.83], [0.0, 3.15, 14.35], [-9.92, 0.21, 14.35], [0.0, 1.36, 14.86], [-9.92, 5.62, 16.19], [-9.92, 3.83, 16.7], [-11.34, 0.89, 16.7], [-9.92, 2.04, 17.22], [0.0, 0.42, 18.54], [0.0, 4.51, 19.06], [-9.92, 1.57, 19.06], [-0.0, 2.72, 19.57], [-9.92, 1.13, 20.91], [-9.92, 5.23, 21.4], [-11.34, 2.27, 21.42], [-9.93, 3.44, 21.86], [-11.34, 1.88, 23.33], [-11.32, 0.05, 23.8], [-9.92, 3.18, 23.69], [-0.0, 4.13, 24.28], [-4.09, 5.73, 45.06], [-2.11, 2.79, 43.73], [-3.81, 1.32, 43.34], [-3.81, 4.26, 43.34], [-5.52, 2.79, 42.98], [-3.54, 5.73, 41.61], [-7.34, 5.76, 39.93], [-5.33, 2.8, 38.68], [-7.02, 1.34, 38.21], [-7.01, 4.29, 38.22], [-3.03, 5.77, 37.75], [-6.69, 5.75, 36.49], [-4.84, 2.82, 34.82], [-2.83, 5.74, 33.56], [-4.52, 4.28, 33.09], [-4.51, 1.35, 33.1], [-6.2, 5.77, 32.64], [-4.19, 2.81, 31.38], [-2.27, 0.24, 29.77], [-5.83, 5.43, 28.67], [-7.46, 3.97, 28.06], [-7.5, 0.99, 28.12], [-3.46, 3.2, 27.53], [-6.83, 2.44, 26.48], [-9.76, 2.79, 45.06], [-7.78, 5.73, 43.73], [-9.48, 4.26, 43.34], [-9.48, 1.32, 43.34], [-11.19, 5.73, 42.98], [-9.21, 2.79, 41.61], [-1.67, 2.82, 39.93], [-11.0, 5.74, 38.68], [-1.35, 4.28, 38.21], [-1.34, 1.35, 38.22], [-8.7, 2.83, 37.75], [-1.02, 2.81, 36.49], [-10.51, 5.76, 34.82], [-8.5, 2.8, 33.56], [-10.19, 1.34, 33.09], [-10.18, 4.29, 33.1], [-0.53, 2.83, 32.64], [-9.86, 5.75, 31.38], [-8.02, 2.51, 29.73], [-0.13, 3.21, 28.59], [-1.81, 1.74, 28.13], [-1.8, 4.66, 28.07], [-9.1, 5.42, 27.41], [-1.33, 0.3, 26.43]], "relaxed_positions_A": [[-7.09, 2.82, 6.78], [-7.09, 1.03, 7.27], [-8.5, 3.79, 7.35], [-7.09, 5.09, 7.69], [-8.5, 3.54, 9.18], [-8.5, 1.75, 9.65], [-7.09, 4.71, 9.62], [-8.5, 5.85, 10.13], [-7.09, 4.25, 11.48], [-7.09, 2.47, 11.99], [-8.5, 5.41, 11.99], [-7.09, 0.68, 12.51], [-8.5, 4.94, 13.83], [-8.5, 3.15, 14.35], [-7.09, 0.21, 14.35], [-8.5, 1.36, 14.86], [-7.09, 5.62, 16.19], [-7.09, 3.83, 16.7], [-8.5, 0.89, 16.7], [-7.09, 2.04, 17.22], [-8.5, 0.42, 18.54], [-8.5, 4.51, 19.06], [-7.09, 1.57, 19.06], [-8.5, 2.73, 19.58], [-7.09, 1.12, 20.92], [-7.09, 5.22, 21.4], [-8.5, 2.27, 21.43], [-7.09, 3.43, 21.88], [-8.51, 1.88, 23.34], [-8.52, 0.06, 23.76], [-7.09, 3.17, 23.72], [-8.52, 4.16, 24.24], [-4.25, 2.82, 6.78], [-4.25, 1.03, 7.27], [-5.67, 3.79, 7.35], [-4.25, 5.09, 7.69], [-5.67, 3.54, 9.18], [-5.67, 1.75, 9.65], [-4.25, 4.71, 9.62], [-5.67, 5.85, 10.13], [-4.25, 4.25, 11.48], [-4.25, 2.47, 11.99], [-5.67, 5.41, 11.99], [-4.25, 0.68, 12.51], [-5.67, 4.94, 13.83], [-5.67, 3.15, 14.35], [-4.25, 0.21, 14.35], [-5.67, 1.36, 14.86], [-4.25, 5.62, 16.19], [-4.25, 3.83, 16.7], [-5.67, 0.89, 16.7], [-4.25, 2.04, 17.22], [-5.67, 0.42, 18.54], [-5.67, 4.51, 19.06], [-4.25, 1.57, 19.06], [-5.67, 2.73, 19.57], [-4.25, 1.12, 20.92], [-4.25, 5.22, 21.39], [-5.67, 2.27, 21.43], [-4.25, 3.44, 21.87], [-5.66, 1.89, 23.35], [-5.66, 0.07, 23.77], [-4.25, 3.18, 23.69], [-5.67, 4.17, 24.25], [-1.42, 2.82, 6.78], [-1.42, 1.03, 7.27], [-2.83, 3.79, 7.35], [-1.42, 5.09, 7.69], [-2.84, 3.54, 9.18], [-2.83, 1.75, 9.65], [-1.42, 4.71, 9.62], [-2.83, 5.85, 10.13], [-1.42, 4.25, 11.48], [-1.42, 2.47, 11.99], [-2.83, 5.41, 11.99], [-1.42, 0.68, 12.51], [-2.83, 4.94, 13.83], [-2.83, 3.15, 14.35], [-1.42, 0.21, 14.35], [-2.83, 1.36, 14.86], [-1.42, 5.62, 16.19], [-1.42, 3.83, 16.7], [-2.83, 0.89, 16.7], [-1.42, 2.04, 17.22], [-2.83, 0.42, 18.54], [-2.83, 4.51, 19.06], [-1.42, 1.57, 19.06], [-2.83, 2.73, 19.57], [-1.42, 1.12, 20.92], [-1.42, 5.22, 21.39], [-2.84, 2.26, 21.42], [-1.42, 3.43, 21.87], [-2.84, 1.88, 23.34], [-2.85, 0.05, 23.76], [-1.42, 3.16, 23.68], [-2.83, 4.14, 24.25], [-9.92, 2.82, 6.78], [-9.92, 1.03, 7.27], [-0.0, 3.79, 7.35], [-9.92, 5.09, 7.69], [-0.0, 3.54, 9.18], [-11.34, 1.75, 9.65], [-9.92, 4.71, 9.62], [-0.0, 5.85, 10.13], [-9.92, 4.25, 11.48], [-9.92, 2.47, 11.99], [0.0, 5.41, 11.99], [-9.92, 0.68, 12.51], [-11.34, 4.94, 13.83], [0.0, 3.15, 14.35], [-9.92, 0.21, 14.35], [0.0, 1.36, 14.86], [-9.92, 5.62, 16.19], [-9.92, 3.83, 16.7], [-11.34, 0.89, 16.7], [-9.92, 2.04, 17.22], [0.0, 0.42, 18.54], [0.0, 4.51, 19.06], [-9.92, 1.57, 19.06], [-0.0, 2.72, 19.57], [-9.92, 1.12, 20.92], [-9.92, 5.22, 21.39], [-11.34, 2.26, 21.42], [-9.93, 3.43, 21.87], [-11.34, 1.87, 23.34], [-11.32, 0.03, 23.75], [-9.92, 3.17, 23.69], [-0.01, 4.12, 24.28], [-4.07, 5.72, 45.09], [-2.09, 2.77, 43.76], [-3.79, 1.3, 43.37], [-3.79, 4.25, 43.37], [-5.5, 2.77, 43.01], [-3.52, 5.71, 41.64], [-7.32, 5.74, 39.96], [-5.31, 2.79, 38.71], [-7.0, 1.33, 38.24], [-6.99, 4.27, 38.24], [-3.01, 5.75, 37.78], [-6.67, 5.74, 36.52], [-4.82, 2.8, 34.85], [-2.81, 5.73, 33.59], [-4.5, 4.27, 33.12], [-4.49, 1.33, 33.13], [-6.18, 5.75, 32.66], [-4.17, 2.8, 31.41], [-2.24, 0.17, 29.83], [-5.81, 5.43, 28.69], [-7.45, 3.97, 28.08], [-7.48, 0.99, 28.13], [-3.45, 3.14, 27.58], [-6.83, 2.43, 26.5], [-9.74, 2.78, 45.09], [-7.76, 5.71, 43.76], [-9.46, 4.24, 43.37], [-9.46, 1.31, 43.37], [-11.17, 5.72, 43.01], [-9.19, 2.77, 41.64], [-1.65, 2.8, 39.96], [-10.98, 5.73, 38.71], [-1.33, 4.27, 38.24], [-1.32, 1.33, 38.24], [-8.68, 2.81, 37.78], [-1.0, 2.8, 36.52], [-10.49, 5.74, 34.85], [-8.48, 2.79, 33.59], [-10.17, 1.33, 33.12], [-10.16, 4.27, 33.13], [-0.51, 2.81, 32.66], [-9.84, 5.74, 31.41], [-7.97, 2.51, 29.76], [-0.11, 3.14, 28.62], [-1.8, 1.67, 28.16], [-1.79, 4.61, 28.11], [-9.1, 5.42, 27.46], [-1.34, 0.24, 26.45]], "largest_force_eV_per_A": 0.014}, "run_times": ["structure search with the learned potential PET-MAD and D3 (176 atoms): 514 s on 16 vCPUs (AMD EPYC).", "r²SCAN+rVV10 potentials and edges of a bulk crystal in our DFT code, 2 runs (4 to 6 atoms): 5 to 6 s each on 16 vCPUs (AMD EPYC).", "HSE06 band edges of a bulk crystal in our DFT code, 2 runs (4 to 6 atoms): 6 to 11 s each on 16 vCPUs (AMD EPYC).", "r²SCAN+rVV10 relaxation of a slab in our DFT code, 3 runs (48 to 176 atoms): 152 to 1,173 s each on 16 vCPUs (Intel Xeon).", "r²SCAN+rVV10 single point of a slab in our DFT code, 3 runs (48 to 176 atoms): 46 to 168 s each on 16 vCPUs (Intel Xeon)."]}